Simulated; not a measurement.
{"material": "amorphous As₄₈S₅₂", "family": "chalcogenide glasses", "design": {"Ge": 0, "As": 48, "Sb": 0, "Si": 0, "Ga": 0, "chalcogens": {"S": 100}}, "nominal_atomic_percent": {"As": 48, "S": 52.0}, "method": "One small cell of this glass, which a learned potential quenched from the melt. r²SCAN-D3 in the DFT code relaxed the atoms without spin, in a cell whose volume the potential had set, and HSE06 was run on the result. A gap lies between a cell's highest filled and lowest empty levels at Γ. The gap without tail states leaves about four orbitals per hundred atoms out of each band. The formation energy is from the elements' crystals, with no correction. The quench is many orders of magnitude faster than any real melt's, and the glass has no hydrogen or pores, so a deposited film may be denser or lighter. This composition may crystallise or unmix when it is really melted. In tests r²SCAN-D3 lowered the potential's resting cells by 20 to 75 meV/atom, so the potential's structures are approximate.", "check_against_measurements": "None of these values has been checked against measurements.", "atoms_in_the_cell": {"As": 38, "S": 41}, "shows_crystalline_order": false, "formation_energy_ev_per_atom": -0.033, "r2scan_gap_ev": 0.734, "r2scan_gap_without_tail_states_ev": 1.738, "hse06_gap_ev": 1.14, "hse06_gap_without_tail_states_ev": 2.273, "relaxation": {"converged": true, "steps": 19, "energy_change_ev": -1.415, "largest_force_left_ev_per_angstrom": 0.057}, "structure_from_the_learned_potential": {"cubic_cell_side_angstrom": 12.947, "positions_angstrom": {"As": [[7.185, 12.203, 1.4], [12.071, 6.631, 7.511], [6.332, 4.441, 12.3], [0.777, 4.305, 0.296], [6.985, 10.008, 5.912], [4.025, 7.739, 8.391], [10.205, 8.771, 5.785], [9.853, 4.85, 11.225], [1.996, 9.968, 2.08], [1.155, 3.868, 7.343], [1.495, 6.644, 2.94], [12.734, 7.499, 0.993], [10.655, 1.777, 10.815], [2.603, 10.465, 12.644], [6.481, 0.309, 4.731], [5.039, 6.86, 4.666], [2.614, 6.637, 5.439], [5.604, 2.682, 6.923], [3.702, 11.304, 3.379], [11.142, 2.893, 4.416], [2.57, 10.894, 8.414], [6.205, 2.54, 2.028], [0.302, 1.633, 2.438], [0.15, 12.712, 12.632], [5.786, 9.381, 9.226], [9.296, 11.854, 0.062], [8.062, 10.301, 11.489], [5.132, 7.262, 11.689], [10.707, 1.271, 8.326], [4.362, 1.638, 4.873], [9.351, 6.009, 9.02], [1.531, 2.137, 10.392], [11.22, 11.099, 8.116], [1.931, 11.899, 5.109], [2.66, 12.941, 12.809], [10.578, 6.219, 3.597], [8.744, 8.582, 0.234], [6.031, 10.497, 12.946]], "S": [[2.731, 2.957, 8.664], [0.922, 5.748, 8.593], [12.576, 12.941, 8.269], [10.592, 4.874, 7.514], [2.474, 3.379, 12.043], [1.917, 10.037, 6.396], [6.506, 1.068, 0.272], [2.435, 8.895, 9.506], [8.718, 2.958, 10.723], [11.58, 8.19, 4.051], [4.863, 11.115, 8.16], [12.245, 4.902, 4.406], [7.56, 4.177, 1.256], [0.048, 1.601, 4.699], [6.745, 8.807, 1.323], [3.471, 0.432, 2.648], [7.095, 1.012, 6.786], [10.041, 10.141, 1.304], [2.956, 0.337, 10.587], [11.824, 3.705, 10.829], [11.08, 6.028, 1.351], [7.519, 8.895, 7.831], [10.895, 10.963, 5.872], [0.447, 10.579, 11.932], [3.133, 7.998, 2.066], [2.731, 4.447, 5.75], [7.756, 1.767, 3.521], [9.419, 12.376, 8.65], [2.134, 4.648, 2.129], [10.99, 7.549, 9.281], [4.704, 5.698, 0.31], [6.84, 4.246, 5.792], [7.266, 6.373, 11.466], [4.276, 6.116, 9.924], [4.991, 9.035, 5.261], [8.337, 8.891, 4.495], [12.788, 12.398, 1.913], [11.144, 2.446, 2.184], [3.398, 0.191, 6.316], [0.8, 6.373, 12.28], [6.021, 5.983, 6.544]]}}, "structure_relaxed_by_dft": {"cubic_cell_side_angstrom": 12.947, "positions_angstrom": {"As": [[7.299, 12.788, 1.262], [11.655, 6.71, 7.649], [7.025, 4.755, 12.399], [0.913, 4.238, 0.274], [6.716, 9.799, 5.778], [3.966, 7.56, 8.452], [9.998, 8.765, 5.58], [9.473, 4.196, 10.89], [2.183, 9.874, 2.215], [0.866, 3.897, 7.475], [1.686, 6.514, 2.897], [12.94, 7.442, 1.066], [11.085, 1.497, 10.316], [2.782, 10.448, 12.787], [6.481, 0.41, 4.685], [4.938, 6.582, 4.717], [2.464, 6.458, 5.443], [5.665, 2.559, 7.151], [3.853, 11.266, 3.463], [11.148, 2.918, 4.301], [2.562, 10.81, 8.478], [6.36, 3.054, 2.171], [0.374, 1.536, 2.45], [0.381, 12.717, 12.768], [5.75, 9.198, 9.164], [9.439, 12.227, 0.032], [8.24, 10.406, 11.705], [5.19, 7.257, 11.838], [10.819, 1.147, 7.884], [4.386, 1.786, 5.073], [8.906, 5.631, 8.881], [1.524, 2.063, 10.441], [11.298, 10.95, 7.754], [2.033, 11.91, 5.029], [2.952, 0.035, 12.914], [10.557, 6.169, 3.421], [8.557, 9.038, 0.851], [6.102, 11.117, 12.808]], "S": [[2.568, 3.092, 8.711], [0.719, 5.896, 8.459], [12.662, 12.725, 7.636], [10.325, 4.93, 7.222], [2.59, 3.276, 12.091], [1.731, 10.113, 6.464], [6.267, 1.613, 0.365], [2.474, 8.857, 9.595], [8.862, 2.066, 10.398], [11.37, 8.236, 3.836], [4.85, 11.008, 8.169], [12.25, 5.022, 4.38], [8.047, 4.451, 1.459], [0.007, 1.585, 4.682], [6.36, 9.462, 1.401], [3.315, 0.314, 2.652], [7.186, 0.943, 6.775], [9.844, 10.736, 1.694], [2.916, 0.334, 10.507], [11.669, 3.701, 10.626], [11.217, 6.021, 1.238], [7.476, 8.878, 7.746], [10.539, 10.947, 5.564], [0.6, 10.592, 12.077], [3.338, 7.887, 2.132], [2.469, 4.298, 5.804], [7.749, 1.999, 3.578], [9.655, 12.283, 8.649], [2.274, 4.521, 2.154], [10.473, 7.134, 9.568], [5.012, 5.525, 0.308], [6.874, 4.193, 6.047], [7.497, 6.869, 11.652], [4.368, 6.058, 10.07], [4.75, 8.746, 5.363], [8.08, 8.65, 4.369], [12.83, 12.326, 2.006], [11.171, 2.424, 2.127], [3.274, 0.326, 6.401], [1.093, 6.385, 12.399], [5.922, 5.901, 6.649]]}}, "run_times": ["a learned potential's quench at 0.5 K/ps in LAMMPS, 4 melts to a run, 4 runs (400 atoms): 5,148 to 5,227 s each on 4 vCPUs (Intel Xeon).", "a learned potential's quench of 6 small cells in LAMMPS (79 atoms): 231 s on 4 vCPUs (AMD EPYC).", "r²SCAN-D3 relaxation, 6 runs (79 to 80 atoms): 128 to 319 s each on 16 vCPUs (AMD EPYC, Intel Xeon).", "r²SCAN-D3 single point, 6 runs (79 to 80 atoms): 7 to 25 s each on 16 vCPUs (AMD EPYC, Intel Xeon).", "HSE06 single point, 6 runs (79 to 80 atoms): 21 to 62 s each on 16 vCPUs (AMD EPYC, Intel Xeon)."]}